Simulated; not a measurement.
{"formula": "Cs6AtBr5", "space_group": "C2/m", "property": "orbital make-up of the electronic states", "method": {"name": "r²SCAN+rVV10, with Löwdin's projections of the states", "program": "our DFT code", "known_error": "In our tests on 61 crystals, our DFT code and VASP agreed within 0.05 eV on a centre and 1 point on a share nine times in ten, but another choice of orbitals often changes a share by 10 to 60% of itself, and typically moves a centre by 0.1 eV, or by 0.3 for an early metal's d and 0.7 for a metal's p."}, "notes": ["Our DFT code projects the states on free atoms' orbitals, made orthogonal by Löwdin's method, and our own script averages over energy, so counts and shares are approximate.", "A shell's centre is the mean energy of the middle 80% of its filled states, over all its element's atoms, and its marks are the means around their 10% and 90% points. Its count includes its share of the bonds, so a formally empty shell has one too.", "Energies are from the valence-band top, and states are counted down to −17 eV. A shell may have gaps between its marks, so its centre is a mean and needn't be a level. Weight in a distant band can pull a mark far out, and the centre too.", "The shares of the highest filled and the lowest empty state are means over any states that are degenerate with them. Those within 0.3 eV can differ, since a flatter band nearby can outweigh that state.", "The empty d shell of Cs isn't projected on, so the other atoms' shares take in part of that weight.", "These states are calculated without spin–orbit coupling, which would split At 6p, Br 4p and Cs 5p.", "The remaining notes are on the crystal's structure and ground state.", "Nearly all the compounds of At from which the hull is built are copies of like elements' compounds, so a missing competing phase is likelier than usual.", "Spin–orbit coupling, left out unless a result names it, is strong in At. In our r²SCAN tests it raised four astatides' formation energies by 0.2 eV per At atom, lowered KAtF₄'s by as much, and narrowed the astatides' gaps by up to 0.9 eV.", "The gap in r²SCAN+rVV10 is typically 20 to 30% too narrow, by our tests.", "With spin–orbit coupling a gap in r²SCAN+rVV10 is usually too narrow, so it needn't be nearer the real one than the gap without."], "caution": "Some of these results are doubtful; see the notes after them.", "values": {"filled_shells": {"Cs 5p": {"electrons_per_atom": 6.0, "centre_eV": -6.83, "lower_mark_eV": -7.0, "upper_mark_eV": -6.7}, "At 6p": {"electrons_per_atom": 5.7, "centre_eV": -0.07, "lower_mark_eV": -0.4, "upper_mark_eV": 0.0}, "Br 4p": {"electrons_per_atom": 5.8, "centre_eV": -0.81, "lower_mark_eV": -1.1, "upper_mark_eV": -0.6}}, "shares_within_0.3_eV_of_the_valence_band_top_percent": {"At 6p": 87, "Br 4p": 8, "the rest": 5}, "shares_within_0.3_eV_of_the_conduction_band_bottom_percent": {"Br 4p": 1, "the rest": 98}, "shares_of_the_highest_filled_state_percent": {"At 6p": 85, "Br 4p": 12, "the rest": 4}, "shares_of_the_lowest_empty_state_percent": {"the rest": 100}}, "structure": {"cell": {"a": 8.976, "b": 15.542, "c": 8.969, "beta": 109.58}, "sites": [["Cs", "4i", 0.2635, 0, 0.7442], ["Cs", "8j", 0.239, 0.3256, 0.7413], ["At", "2a", 0, 0, 0], ["Br", "2d", 0, 0.5, 0.5], ["Br", "4g", 0, 0.3319, 0], ["Br", "4h", 0, 0.1607, 0.5]], "relaxed_in": "r²SCAN+rVV10", "starting_structure": "a guess, made by putting other elements into another crystal's structure, with its cell estimated from like compounds, by learned potentials and a fit to DFT's volumes"}, "ground_state": {"method": "r²SCAN+rVV10", "program": "our DFT code", "energy_above_hull_meV_per_atom": 49, "magnetic_order": "none"}, "notes_on_the_results": {"notes": ["The highest energy at which Cs 5p holds most of the states is −6.66 eV, and the next band begins 5.40 eV above that.", "The rest of the states lies in shells that aren't named, such as most elements' outer s, or in no orbital, as between the atoms. At the conduction-band bottom it is so large that the named shells are a poor description. Most metals' empty p shells aren't projected on, so their neighbours' counts and shares take in part of that weight."]}, "run_times": {"this_property": ["Our DFT code, r²SCAN+rVV10 single point with density of states (12 atoms, 48 k-points, 448-point k-mesh for the density of states): 67 s on 16 vCPUs (Intel Xeon)."]}}